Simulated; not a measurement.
{"formula": "C6H18Br4N2Po", "space_group": "Cc", "property": "orbital make-up of the electronic states", "method": {"name": "r²SCAN+rVV10, with Löwdin's projections of the states", "program": "our DFT code", "known_error": "In our tests on 61 crystals, our DFT code and VASP agreed within 0.05 eV on a centre and 1 point on a share nine times in ten, but another choice of orbitals often changes a share by 10 to 60% of itself, and typically moves a centre by 0.1 eV, or by 0.3 for an early metal's d and 0.7 for a metal's p."}, "notes": ["Our DFT code projects the states on free atoms' orbitals, made orthogonal by Löwdin's method, and our own script averages over energy, so counts and shares are approximate.", "A shell's centre is the mean energy of the middle 80% of its filled states, over all its element's atoms, and its marks are the means around their 10% and 90% points. Its count includes its share of the bonds, so a formally empty shell has one too.", "Energies are from the valence-band top, and states are counted down to −12 eV. A shell may have gaps between its marks, so its centre is a mean and needn't be a level. Weight in a distant band can pull a mark far out, and the centre too.", "The shares of the highest filled and the lowest empty state are means over any states that are degenerate with them. Those within 0.3 eV can differ, since a flatter band nearby can outweigh that state.", "The rest of the states lies in shells that aren't named, such as most elements' outer s, or in no orbital, as between the atoms.", "These states are calculated without spin–orbit coupling, which would split Br 4p and Po 6p.", "The remaining notes are on the crystal's structure and ground state.", "Nearly all the compounds of Po from which the hull is built are copies of like elements' compounds, so a missing competing phase is likelier than usual.", "In a crystal of molecules, the gap in r²SCAN+rVV10 was typically 35 to 45% narrower than by G₀W₀ in our tests."], "caution": "Some of these results are doubtful; see the notes after them.", "values": {"filled_shells": {"N 2p": {"electrons_per_atom": 3.7, "centre_eV": -9.12, "lower_mark_eV": -10.4, "upper_mark_eV": -6.3}, "H 1s": {"electrons_per_atom": 0.6, "centre_eV": -6.49, "lower_mark_eV": -10.3, "upper_mark_eV": -3.5}, "C 2p": {"electrons_per_atom": 3.0, "centre_eV": -5.66, "lower_mark_eV": -9.2, "upper_mark_eV": -3.5}, "Po 6p": {"electrons_per_atom": 3.3, "centre_eV": -2.36, "lower_mark_eV": -4.5, "upper_mark_eV": -0.1}, "Br 4p": {"electrons_per_atom": 5.5, "centre_eV": -2.29, "lower_mark_eV": -4.0, "upper_mark_eV": -1.5}}, "shares_within_0.3_eV_of_the_valence_band_top_percent": {"Po 6p": 66, "Br 4p": 31, "H 1s": 1, "the rest": 1}, "shares_within_0.3_eV_of_the_conduction_band_bottom_percent": {"Po 6p": 56, "Br 4p": 32, "H 1s": 2, "C 2p": 1, "the rest": 8}, "shares_of_the_highest_filled_state_percent": {"Po 6p": 70, "Br 4p": 27, "N 2p": 1, "H 1s": 1, "the rest": 1}, "shares_of_the_lowest_empty_state_percent": {"Po 6p": 57, "Br 4p": 32, "C 2p": 2, "H 1s": 2, "the rest": 8}}, "structure": {"cell": {"a": 22.585, "b": 6.923, "c": 10.439, "beta": 110.36}, "sites": [["N", "4a", 0, 0.1511, 0], ["N", "4a", 0.1984, 0.2254, 0.9231], ["H", "4a", 0.0467, 0.1912, 1.0423], ["H", "4a", 0.1712, 0.1373, -0.0407], ["H", "4a", 0.1816, 0.2138, 0.8182], ["H", "4a", 0.1911, 0.3651, -0.0531], ["H", "4a", 0.2686, 0.0155, -0.0351], ["H", "4a", 0.2621, 0.1585, 0.1833], ["H", "4a", 0.2909, 0.2472, 0.9242], ["H", "4a", 0.2895, 0.3788, 0.1421], ["H", "4a", 0.3086, 0.324, 0.3826], ["H", "4a", 0.3616, 0.0023, 0.2295], ["H", "4a", 0.3577, 0.1355, 0.4762], ["H", "4a", 0.3876, 0.171, 0.1353], ["H", "4a", 0.3789, 0.378, 0.5174], ["H", "4a", 0.3958, 0.4248, 0.2975], ["H", "4a", 0.4632, 0.0697, 0.4549], ["H", "4a", 0.4838, 0.1828, 0.3244], ["H", "4a", 0.4853, 0.3639, 0.5827], ["H", "4a", 0.4979, 0.4815, 0.4539], ["C", "4a", 0.2667, 0.1701, -0.0171], ["C", "4a", 0.2925, 0.2219, 0.1328], ["C", "4a", 0.3605, 0.1561, 0.2039], ["C", "4a", 0.3576, 0.2789, 0.4322], ["C", "4a", 0.3934, 0.2764, 0.3323], ["C", "4a", 0.461, 0.2049, 0.3997], ["Po", "4a", 0.1047, 0.2607, 0.4501], ["Br", "4a", 0.0578, 0.2776, 0.666], ["Br", "4a", 0.1498, 0.2302, 0.2285], ["Br", "4a", 0.2304, 0.2733, 0.6263], ["Br", "4a", 0.4748, 0.2675, 0.7841]], "relaxed_in": "r²SCAN+rVV10", "starting_structure": "a guess, made by putting other elements into another crystal's structure, with its cell estimated from like compounds, by learned potentials and a fit to DFT's volumes"}, "ground_state": {"method": "r²SCAN+rVV10", "program": "our DFT code", "energy_above_hull_meV_per_atom": 60, "magnetic_order": "none"}, "notes_on_the_results": {"notes": ["What a shell has below the lowest energy that is counted, as in the 2s bands of N, O and F, is left out, so its count can be short. That limit may run through a band here, so the marks and centres of N 2p and H 1s may depend on it.", "The remaining notes are on the crystal's structure and ground state.", "The crystal's relaxation moved far from the starting structure."]}, "run_times": {"this_property": ["Our DFT code, r²SCAN+rVV10 single point with density of states (62 atoms, 48 k-points, 486-point k-mesh for the density of states): 5.8 min on 16 vCPUs (Intel Xeon)."]}}